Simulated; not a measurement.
{"formula": "Ba3SrAg4", "space_group": "Pmm2", "property": "orbital make-up of the electronic states", "method": {"name": "r²SCAN, with Löwdin's projections of the states", "program": "our DFT code", "known_error": "In our tests on 61 crystals, our DFT code and VASP agreed within 0.05 eV on a centre and 1 point on a share nine times in ten, but another choice of orbitals often changes a share by 10 to 60% of itself, and typically moves a centre by 0.1 eV, or by 0.3 for an early metal's d and 0.7 for a metal's p."}, "notes": ["Our DFT code projects the states on free atoms' orbitals, made orthogonal by Löwdin's method, and our own script averages over energy, so counts and shares are approximate.", "A shell's centre is the mean energy of the middle 80% of its filled states, over all its element's atoms, and its marks are the means around their 10% and 90% points. Its count includes its share of the bonds, so a formally empty shell has one too.", "Energies are from the Fermi level, and states are counted down to −12 eV, or −17 for Ba 5p. A shell may have gaps between its marks, so its centre is a mean and needn't be a level. Weight in a distant band can pull a mark far out, and the centre too.", "Densities of states are of both spins, and are converged to about 5%, except beside narrow peaks and in dips. Those at the Fermi level are averaged over about 0.1 eV, so beside a steep edge they take in its tail.", "The rest of the states lies in shells that aren't named, such as most elements' outer s, or in no orbital, as between the atoms. Most metals' empty p shells aren't projected on, so their neighbours' counts and shares take in part of that weight.", "The empty d shells of Ba and Sr are projected on for the shares, and not for the counts.", "The d shells of Ba and Sr are wide enough to take in part of the neighbours' states, so their weight at the Fermi level can be too high.", "These states are calculated without spin–orbit coupling, which would split Ba 5p."], "values": {"filled_shells": {"Ba 5p": {"electrons_per_atom": 6.0, "centre_eV": -14.44, "lower_mark_eV": -14.6, "upper_mark_eV": -14.3}, "Ag 4d": {"electrons_per_atom": 9.9, "centre_eV": -4.98, "lower_mark_eV": -5.4, "upper_mark_eV": -4.5}}, "states_at_the_fermi_level_per_eV_per_atom": 0.72, "mean_states_per_eV_per_atom_in_ranges_from_the_fermi_level": {"−1.5 to 0 eV": 0.35, "−0.3 to 0 eV": 0.63, "0 to 0.3 eV": 0.71, "0 to 1.5 eV": 1.12}, "shares_at_the_fermi_level_percent": {"Ba 5d": 53, "Sr 4d": 11, "Ag 4d": 2, "the rest": 35}, "states_at_the_fermi_level_per_eV_per_atom_of_its_element": {"Ba 5d": 1.0, "Sr 4d": 0.63, "Ag 4d": 0.027}}, "structure": {"cell": {"a": 4.621, "b": 4.9, "c": 12.477}, "sites": [["Ba", "1a", 0, 0, 0], ["Ba", "1b", 0, 0.5, 0.2822], ["Ba", "1c", 0.5, 0, 0.5138], ["Sr", "1d", 0.5, 0.5, 0.7835], ["Ag", "1a", 0, 0, 0.7184], ["Ag", "1b", 0, 0.5, 0.59], ["Ag", "1c", 0.5, 0, 0.2085], ["Ag", "1d", 0.5, 0.5, 0.074]], "relaxed_in": "r²SCAN", "starting_structure": "a guess, made by putting other elements into another crystal's structure, and relaxing or resizing it with learned potentials"}, "ground_state": {"method": "r²SCAN", "program": "our DFT code", "energy_above_hull_meV_per_atom": 8, "magnetic_order": "none"}, "notes_on_the_results": {"notes": ["Within 1.5 eV of the Fermi level the density of states, per eV and atom and averaged over about 0.1 eV, is highest (1.51) at +0.85 eV. Within 1.5 eV of the Fermi level it is lowest (0.077) at −1.25 eV."]}, "run_times": {"this_property": ["Our DFT code, r²SCAN single point with density of states, 2 runs (8 atoms, 168 k-points, 1,176-point k-mesh for the density of states): 54 to 77 s each on 16 vCPUs (AMD EPYC).", "Of these, the runs added for the analysis of the shells (methods run: r²SCAN) used 14 vCPU-minutes.", "Of these, the runs added for the analysis of the Fermi level (methods run: r²SCAN) used 21 vCPU-minutes.", "A calculation may also rest on runs that weren't added for it."]}}